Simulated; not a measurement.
{"formula": "Fr3CmSb2O6", "space_group": "P-3m1", "property": "magnetic ground state among collinear orders", "method": {"name": "r²SCAN", "program": "dft", "known_error": "On compounds of Ce, Yb and the actinides in our tests, it told rightly whether a magnet has a net moment or is an antiferromagnet in 29 of 41, and gave moments to 30 of 43 that have no magnetic order."}, "notes": ["The moments are spins alone, and a site's is that within a sphere whose radius is about 0.4 of its atom's shortest bond.", "The values with spin–orbit coupling rest on a further run, with no atom moved and the spins started along c. All the others leave it out.", "Nearly all the compounds of Cm and Fr from which the hull is built are copies of like elements' compounds, so a missing competing phase is likelier than usual.", "The gap in r²SCAN is typically 20 to 30% too narrow, by our tests.", "With spin–orbit coupling a gap in r²SCAN is usually too narrow, so it needn't be nearer the real one than the gap without.", "The nearest spins form triangles, whose three spins can't all be opposed. So a non-collinear order, which this search leaves out, may be lower."], "caution": "Some of these results are doubtful; see the notes after them.", "structure": {"cell": {"a": 6.398, "c": 8.09}, "sites": [["Fr", "1a", 0, 0, 0], ["Fr", "2d", "1/3", "2/3", 0.32], ["Cm", "1b", 0, 0, 0.5], ["Sb", "2d", "1/3", "2/3", 0.7758], ["O", "6i", 0.1769, 0.8231, 0.6663]], "relaxed_in": "r²SCAN", "starting_structure": "a guess, made by putting other elements into another crystal's structure, with its cell estimated from like compounds, by learned potentials and a fit to DFT's volumes"}, "values": {"magnetic_order": "antiferromagnetic", "kind_of_order_is_decided_in_this_method": true, "net_moment_μB_per_formula_unit": 0.0, "site_moments_μB": {"Cm": [6.44, -6.44]}, "with_spin_orbit": {"sizes_of_spin_moments_μB": {"Cm": 6.26}}, "without_it_on_the_same_k_points": {"sizes_of_spin_moments_μB": {"Cm": 6.44}}, "list_of_orders": [{"order": "the ground state's order (spins opposed in 2/3 of the Cm–Cm pairs at 6.40 Å and all at 8.09 Å)", "energy_meV_per_magnetic_atom": -1.0}, {"order": "spins opposed in 2/3 of the Cm–Cm pairs at 6.40 Å and none at 8.09 Å", "energy_meV_per_magnetic_atom": -1.0}, {"order": "spins opposed in none of the Cm–Cm pairs at 6.40 Å and all at 8.09 Å", "energy_meV_per_magnetic_atom": -0.1}, {"order": "parallel spins", "energy_meV_per_magnetic_atom": 0}]}, "ground_state": {"method": "r²SCAN", "program": "dft", "energy_above_hull_meV_per_atom": 0}, "notes_on_the_results": {"notes": ["By their coarse meshes of k-points, the list's energies can be several meV off.", "Spins are opposed in 2/3 of the Cm–Cm pairs at 6.40 Å and in all at 8.09 Å. The spins form alternating (011) layers, 4.6 Å apart. With its spins parallel, the net moment is 7.00 μB per formula unit, which counts the spin outside the spheres too.", "This is the lowest state found from four collinear starts. The list's distances and energies, per Cm, are from rougher runs with fewer k-points, on the structure relaxed from parallel spins. With the full k-points, and relaxed only where that promised a gain, this state lies 1.0 meV per Cm below parallel spins. Relaxing this order promised next to no gain, so its structure is the one to which the parallel start relaxed.", "The ground state's band edges weren't searched for again with spin–orbit coupling, so its gap with that may be too wide."]}}